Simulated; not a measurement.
{"series": "Adsorption of the compounds MCl4 on bare AlN(10-10)", "what_changes": "the central atom M", "about": "These values are gathered from the members' own records, and the series may have further members that aren't given here. A pair of members is compared in the methods that have both. The methods disagree on it if two put it in opposite orders, each by more than any stated margin, and it's otherwise too close to tell if one is within that margin. Signs are counted likewise. A percentage is null where the mean size is within the margin. Agreement between methods doesn't show that they're right.", "quantities": [{"quantity": "adsorption energy, in eV", "methods_and_checks": ["Plane-wave PAW DFT, with one adsorbate in a periodic slab's cell. A learned potential proposed the poses, r²SCAN+rVV10 relaxed the best, and the other functionals took its lowest structure, which they relaxed again on metals and left as it was elsewhere, so another form may be lower in them. Each value is for the lowest structure found in which the adsorbate stays whole, counted from the clean slab and the free adsorbate, and is negative for binding. A member that reacted in every start, or in effect in its lowest structure, is missing. Reactions weren't searched for and no barrier was calculated, so a member with no remark on a lower product may be only metastable too. Members can also differ in their cell, as each one's coverage shows, and unlike surfaces in their slab's thickness and in how fully they're ended."], "members": [{"member": "SiCl4", "note": "1.1 per nm²; Cl partly bonded to the surface's Al at 2.67 Å; the search also met a lower product of a reaction, at -3.58 eV in r²SCAN+rVV10; its class is unchecked against measurements", "r²SCAN+rVV10": -0.75, "rev-vdW-DF2": -0.64, "RPBE-D3": -0.63, "HSE06-D3": -0.98, "ωB97M-V": -0.84}, {"member": "TiCl4", "note": "1.1 per nm²; Ti bonded to the surface's N at 1.94 Å, with 4 Ti–Cl bonds much stretched; its class is unchecked against measurements; its own record has a doubt", "r²SCAN+rVV10": -4.75, "rev-vdW-DF2": -4.33, "RPBE-D3": -4.48, "HSE06-D3": -5.22, "ωB97M-V": -4.81}, {"member": "ZrCl4", "note": "1.1 per nm²; Zr bonded to the surface's N at 2.09 Å; its class is unchecked against measurements", "r²SCAN+rVV10": -5.33, "rev-vdW-DF2": -4.86, "RPBE-D3": -4.86, "HSE06-D3": -5.85, "ωB97M-V": -5.47}, {"member": "HfCl4", "note": "1.1 per nm²; Hf bonded to the surface's N at 2.08 Å; its class is unchecked against measurements", "r²SCAN+rVV10": -5.16, "rev-vdW-DF2": -4.7, "RPBE-D3": -4.64, "HSE06-D3": -5.66, "ωB97M-V": -5.31}], "agreement": {"margin": 0.05, "all methods": {"on_each_member's_sign": {"agree": 4, "disagree": 0}, "on_each_pair's_order": {"agree": 6, "disagree": 0}}, "rev-vdW-DF2 against r²SCAN+rVV10": {"on_each_member's_sign": {"agree": 4, "disagree": 0}, "on_each_pair's_order": {"agree": 6, "disagree": 0}, "mean_difference": 0.365, "mean_absolute_difference_as_percent_of_the_mean_size": 9.1, "mean_absolute_difference_in_changes_between_members_as_percent_of_their_mean_size": 7.9}, "RPBE-D3 against r²SCAN+rVV10": {"on_each_member's_sign": {"agree": 4, "disagree": 0}, "on_each_pair's_order": {"agree": 6, "disagree": 0}, "mean_difference": 0.345, "mean_absolute_difference_as_percent_of_the_mean_size": 8.6, "mean_absolute_difference_in_changes_between_members_as_percent_of_their_mean_size": 9.9}, "HSE06-D3 against r²SCAN+rVV10": {"on_each_member's_sign": {"agree": 4, "disagree": 0}, "on_each_pair's_order": {"agree": 6, "disagree": 0}, "mean_difference": -0.43, "mean_absolute_difference_as_percent_of_the_mean_size": 10.8, "mean_absolute_difference_in_changes_between_members_as_percent_of_their_mean_size": 6.4}, "ωB97M-V against r²SCAN+rVV10": {"on_each_member's_sign": {"agree": 4, "disagree": 0}, "on_each_pair's_order": {"agree": 6, "disagree": 0}, "mean_difference": -0.11, "mean_absolute_difference_as_percent_of_the_mean_size": 2.8, "mean_absolute_difference_in_changes_between_members_as_percent_of_their_mean_size": 2.3}}}]}